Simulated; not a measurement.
{"series": "Adsorption of HNEt2 on α-Al₂O₃(0001)", "what_changes": "how the surface is ended", "about": "These values are gathered from the members' own records, and the series may have further members that aren't given here. A pair of members is compared in the methods that have both. The methods disagree on it if two put it in opposite orders, each by more than any stated margin, and it's otherwise too close to tell if one is within that margin. Signs are counted likewise. A percentage is null where the mean size is within the margin. Agreement between methods doesn't show that they're right.", "quantities": [{"quantity": "adsorption energy, in eV", "methods_and_checks": ["Plane-wave PAW DFT, with one adsorbate in a periodic slab's cell. A learned potential proposed the poses, r²SCAN+rVV10 relaxed the best, and the other functionals took its lowest structure, which they relaxed again on metals and left as it was elsewhere, so another form may be lower in them. Each value is for the lowest structure found in which the adsorbate stays whole, counted from the clean slab and the free adsorbate, and is negative for binding. A member that reacted in every start, or in effect in its lowest structure, is missing. Reactions weren't searched for and no barrier was calculated, so a member with no remark on a lower product may be only metastable too. Members can also differ in their cell, as each one's coverage shows, and unlike surfaces in their slab's thickness and in how fully they're ended."], "members": [{"member": "bare α-Al₂O₃(0001)", "note": "0.7 per nm²; N bonded to the surface's Al at 1.97 Å", "r²SCAN+rVV10": -2.29, "rev-vdW-DF2": -2.1, "RPBE-D3": -2.14, "HSE06-D3": -2.4, "ωB97M-V": -2.34}, {"member": "fluorinated α-Al₂O₃(0001), with 15.3 bridging F per nm²", "note": "0.7 per nm²; no bond to the surface; its class is unchecked against measurements", "r²SCAN+rVV10": -0.41, "rev-vdW-DF2": -0.35, "RPBE-D3": -0.39, "HSE06-D3": -0.46, "ωB97M-V": -0.45}, {"member": "hydroxylated α-Al₂O₃(0001), with 15.3 bridging OH per nm²", "note": "0.7 per nm²; hydrogen-bonded; its class is unchecked against measurements", "r²SCAN+rVV10": -0.73, "rev-vdW-DF2": -0.66, "RPBE-D3": -0.76, "HSE06-D3": -0.76, "ωB97M-V": -0.76}], "agreement": {"margin": 0.05, "all methods": {"on_each_member's_sign": {"agree": 3, "disagree": 0}, "on_each_pair's_order": {"agree": 3, "disagree": 0}}, "rev-vdW-DF2 against r²SCAN+rVV10": {"on_each_member's_sign": {"agree": 3, "disagree": 0}, "on_each_pair's_order": {"agree": 3, "disagree": 0}, "mean_difference": 0.107, "mean_absolute_difference_as_percent_of_the_mean_size": 9.3, "mean_absolute_difference_in_changes_between_members_as_percent_of_their_mean_size": 6.9}, "RPBE-D3 against r²SCAN+rVV10": {"on_each_member's_sign": {"agree": 3, "disagree": 0}, "on_each_pair's_order": {"agree": 3, "disagree": 0}, "mean_difference": 0.0467, "mean_absolute_difference_as_percent_of_the_mean_size": 5.8, "mean_absolute_difference_in_changes_between_members_as_percent_of_their_mean_size": 9.6}, "HSE06-D3 against r²SCAN+rVV10": {"on_each_member's_sign": {"agree": 3, "disagree": 0}, "on_each_pair's_order": {"agree": 3, "disagree": 0}, "mean_difference": -0.0633, "mean_absolute_difference_as_percent_of_the_mean_size": 5.5, "mean_absolute_difference_in_changes_between_members_as_percent_of_their_mean_size": 4.3}, "ωB97M-V against r²SCAN+rVV10": {"on_each_member's_sign": {"agree": 3, "disagree": 0}, "on_each_pair's_order": {"agree": 3, "disagree": 0}, "mean_difference": -0.04, "mean_absolute_difference_as_percent_of_the_mean_size": 3.5, "mean_absolute_difference_in_changes_between_members_as_percent_of_their_mean_size": 1.1}}}]}